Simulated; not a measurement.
{"material": "amorphous Ge₂₅Te₄₉.₅Se₂₅.₅", "family": "chalcogenide glasses", "design": {"Ge": 25, "As": 0, "Sb": 0, "Si": 0, "Ga": 0, "chalcogens": {"Te": 66, "Se": 34}}, "nominal_atomic_percent": {"Ge": 25, "Te": 49.5, "Se": 25.5}, "method": "One small cell of this glass, which a learned potential quenched from the melt. r²SCAN-D3 in the DFT code relaxed the atoms without spin, in a cell whose volume the potential had set, and HSE06 was run on the result. A gap lies between a cell's highest filled and lowest empty levels at Γ. The gap without tail states leaves about four orbitals per hundred atoms out of each band. The formation energy is from the elements' crystals, with no correction. The quench is many orders of magnitude faster than any real melt's, and the glass has no hydrogen or pores, so a deposited film may be denser or lighter. This composition may crystallise or unmix when it is really melted. In tests r²SCAN-D3 lowered the potential's resting cells by 20 to 75 meV/atom, so the potential's structures are approximate.", "check_against_measurements": "None of these values has been checked against measurements.", "atoms_in_the_cell": {"Ge": 20, "Se": 21, "Te": 40}, "shows_crystalline_order": false, "formation_energy_ev_per_atom": -0.019, "r2scan_gap_ev": 0.526, "r2scan_gap_without_tail_states_ev": 1.026, "hse06_gap_ev": 0.768, "hse06_gap_without_tail_states_ev": 1.441, "relaxation": {"converged": true, "steps": 13, "energy_change_ev": -1.603, "largest_force_left_ev_per_angstrom": 0.045}, "structure_from_the_learned_potential": {"cubic_cell_side_angstrom": 14.078, "positions_angstrom": {"Ge": [[3.442, 9.951, 12.076], [0.71, 5.195, 8.702], [12.36, 8.962, 11.159], [10.637, 10.929, 13.389], [10.978, 5.992, 9.282], [2.08, 7.881, 9.959], [4.598, 12.777, 5.512], [3.359, 4.634, 3.484], [9.447, 3.724, 11.41], [5.119, 2.28, 5.28], [6.075, 0.943, 10.701], [9.734, 1.755, 9.67], [12.247, 7.875, 1.188], [13.219, 2.413, 8.076], [8.297, 11.843, 6.199], [8.522, 8.586, 5.128], [1.172, 5.759, 0.901], [3.481, 5.498, 0.108], [9.372, 6.569, 2.886], [5.792, 3.801, 11.734]], "Se": [[0.175, 7.698, 14.027], [12.38, 11.66, 0.793], [11.55, 5.825, 2.17], [1.311, 2.912, 8.98], [2.828, 2.8, 4.904], [12.069, 1.122, 9.749], [5.079, 6.013, 4.483], [11.055, 8.334, 9.164], [6.15, 3.014, 9.5], [9.367, 6.36, 5.267], [8.474, 8.77, 2.734], [4.21, 7.939, 11.033], [5.996, 1.753, 12.956], [8.479, 11.738, 13.915], [0.407, 6.346, 10.791], [11.539, 4.959, 11.332], [5.199, 0.552, 6.929], [8.792, 5.256, 8.598], [1.382, 5.958, 3.269], [10.045, 10.242, 5.888], [4.069, 3.623, 1.44]], "Te": [[11.414, 0.745, 13.086], [3.37, 9.566, 0.6], [6.33, 8.656, 6.623], [6.442, 1.41, 3.166], [1.27, 10.3, 10.587], [11.391, 11.496, 11.011], [12.556, 3.005, 4.002], [13.859, 3.736, 0.001], [5.112, 7.442, 0.758], [12.714, 7.703, 5.188], [7.344, 6.961, 9.866], [2.601, 13.239, 3.846], [1.931, 0.754, 12.06], [5.333, 11.692, 11.606], [0.289, 9.107, 6.847], [7.314, 9.925, 12.505], [2.519, 6.742, 7.599], [6.641, 11.837, 4.168], [3.417, 11.117, 7.182], [12.487, 4.948, 7.328], [13.467, 1.103, 5.811], [1.951, 12.764, 13.868], [8.272, 13.688, 10.23], [3.33, 4.551, 11.762], [7.07, 10.79, 8.256], [9.705, 2.724, 13.863], [9.16, 2.243, 7.124], [8.606, 3.051, 3.6], [3.938, 13.729, 1.517], [5.977, 4.512, 6.332], [10.004, 13.844, 6.252], [10.437, 8.297, 13.376], [11.204, 13.774, 1.584], [13.122, 11.62, 6.719], [7.742, 4.923, 1.688], [3.658, 13.986, 10.062], [0.29, 2.093, 2.101], [1.34, 12.971, 7.512], [12.653, 9.586, 3.105], [7.52, 5.722, 12.387]]}}, "structure_relaxed_by_dft": {"cubic_cell_side_angstrom": 14.078, "positions_angstrom": {"Ge": [[3.718, 10.039, 12.206], [0.812, 5.257, 8.686], [12.36, 8.972, 11.053], [10.655, 11.015, 13.173], [11.013, 6.021, 9.299], [2.192, 7.942, 10.089], [4.325, 12.686, 5.672], [3.393, 4.613, 3.39], [9.428, 3.656, 11.424], [5.117, 2.263, 5.277], [6.214, 0.985, 10.77], [9.737, 1.686, 9.702], [12.272, 8.026, 1.154], [13.117, 2.473, 7.934], [7.836, 11.813, 6.048], [8.403, 8.388, 4.993], [1.142, 5.907, 0.873], [3.374, 5.508, 0.024], [9.363, 6.345, 2.74], [5.809, 3.869, 11.785]], "Se": [[0.269, 7.91, 14.066], [12.561, 11.483, 0.494], [11.533, 5.877, 1.813], [1.283, 2.92, 8.721], [2.833, 2.817, 4.816], [12.134, 1.069, 9.593], [5.362, 5.768, 4.185], [10.956, 8.348, 9.157], [6.238, 3.081, 9.583], [9.439, 6.219, 5.109], [8.221, 8.435, 2.589], [4.324, 7.954, 11.182], [6.334, 1.895, 12.991], [8.715, 11.839, 0.159], [0.396, 6.405, 10.759], [11.545, 4.937, 11.302], [5.149, 0.523, 6.895], [8.93, 5.221, 8.472], [1.542, 6.114, 3.213], [9.666, 10.278, 5.664], [3.95, 3.597, 1.301]], "Te": [[12.107, 0.772, 12.837], [3.565, 9.608, 0.72], [6.178, 8.396, 6.439], [6.271, 1.415, 3.108], [1.506, 10.39, 10.823], [11.358, 11.531, 10.753], [12.321, 3.306, 4.009], [13.84, 3.824, 0.05], [5.044, 7.343, 0.824], [12.518, 8.012, 5.304], [7.213, 6.784, 9.682], [2.177, 13.181, 4.341], [2.341, 1.092, 12.572], [5.624, 11.787, 11.798], [0.413, 9.366, 6.61], [7.419, 9.99, 12.959], [2.704, 6.791, 7.765], [6.078, 11.604, 4.097], [3.582, 11.397, 7.85], [12.582, 5.084, 7.319], [12.854, 1.15, 5.632], [1.766, 12.968, 0.072], [8.318, 13.545, 10.276], [3.321, 4.522, 11.695], [6.742, 10.532, 8.137], [10.204, 2.624, 13.784], [8.977, 2.144, 7.213], [8.811, 2.402, 3.464], [3.791, 13.197, 1.95], [5.95, 4.481, 6.323], [9.628, 13.797, 6.037], [10.519, 8.386, 13.28], [11.465, 13.668, 1.191], [13.01, 11.642, 7.306], [8.094, 4.374, 1.614], [3.699, 0.041, 10.444], [0.299, 2.447, 2.275], [1.277, 13.106, 7.53], [12.34, 9.738, 3.093], [7.407, 5.928, 12.259]]}}, "run_times": ["a learned potential's quench at 0.5 K/ps in LAMMPS, 4 melts to a run, 4 runs (400 atoms): 5,536 to 6,316 s each on 4 vCPUs (AMD EPYC).", "a learned potential's quench of 6 small cells in LAMMPS (79 atoms): 238 s on 4 vCPUs (AMD EPYC).", "r²SCAN-D3 relaxation, 6 runs (79 to 81 atoms): 260 to 714 s each on 16 vCPUs (AMD EPYC, Intel Xeon).", "r²SCAN-D3 single point, 6 runs (79 to 81 atoms): 12 to 42 s each on 16 vCPUs (AMD EPYC, Intel Xeon).", "HSE06 single point, 6 runs (79 to 81 atoms): 35 to 123 s each on 16 vCPUs (AMD EPYC, Intel Xeon)."]}